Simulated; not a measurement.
{"material": "Pnma MgB₄(101) on Fm-3m NaF(100)", "family": "junctions of semiconductors and insulators", "design": {"substrate": "NaF", "film": "MgB4", "fit": 1}, "method": "One abrupt interface between two stoichiometric slabs in vacuum, at 0 K, with the film strained to the substrate. Indices are on the axes of each space group's standard setting. Each crystal was relaxed beforehand in r²SCAN+rVV10 in VASP. The learned potential PET-MAD ranked its faces and endings, and with D3 chose the arrangement, and but for magnetic metals and some other magnets set the film's thinning and inner displacements and each slab's far face, which DFT holds as they are. r²SCAN+rVV10 in our DFT code (PAW, 480 eV, dipole correction) relaxed up to 6 Å on each side of the interface, and the same atoms of each slab alone, for up to three pairs of endings. The values are those of the pair with the highest work of separation less the cost of its two cuts, which is the potential's less what the bare slabs gain in DFT. Band edges are those of the unstrained bulk crystals in HSE06, plus any spin–orbit shift from r²SCAN in VASP, lined up by the atoms' potentials in each slab's middle, and followed to the interface along any field there.", "check_against_measurements": {"summary": "The valence offsets were compared with published measurements on 103 pairs, whatever face was measured, and the conduction offsets on 40, many of them derived from measured gaps. They were 0.91 and 0.93 eV off (root mean square). Half of the valence offsets were within 0.38 eV, but 19 missed by over 1 eV, and the worst by 3.9 eV. Sorted afterwards, those with a face that is said to be made neutral by a partly filled plane, or with a warning of a field, did no better than predicting no change, and those with a gap of over 6 eV were about 1.2 eV off. The work and the dipole are unchecked. About a fifth of the library was added after this comparison: most of its magnets, ordered alloys and semimetals, every crystal of over 24 atoms, and those with Pr, Nd or a noble gas.", "properties": {"valence offset": {"bar": "missed, with a mean error in a change of 0.92 eV, against a bar of 0.35 and 1.76 for predicting no change", "least_change_taken_as_resolved": "0.95 eV"}, "conduction offset": {"bar": "missed, with a mean error in a change of 0.70 eV, against a bar of 0.35 and 1.42 for predicting no change", "least_change_taken_as_resolved": "0.95 eV"}}}, "known_limit": "Our DFT code often warns that a k-mesh, which is shifted off Γ, lacks the crystal's symmetry. For 107 bulk crystals with that warning, the HSE06 gaps were within 0.1 eV of VASP's. Its effect on the slabs is untested.", "warnings": ["Nothing tests how far the two crystals would react in time, or whether this interface could be grown. Other faces, endings or oxygen contents can give very different values."], "caution": "Some of these results are doubtful; see the notes after them.", "substrate": {"formula": "NaF", "space_group": "Fm-3m", "lattice_lengths_A": [4.546, 4.546, 4.546], "face": "(100)", "cells_in_the_ending": 1, "outer_planes_before_relaxing": "NaF, NaF at 2.3 Å", "on_the_relaxed_bare_face": "each element's outermost atom lies at a depth of 0.0 Å for F and 0.0 Å for Na", "hse06_gap_eV": 8.84, "r2scan_rvv10_gap_without_spin_orbit_coupling_eV": 7.39, "spin_orbit_coupling_included": false, "bare_ionisation_energy_eV": 8.34, "bare_electron_affinity_eV": -0.5}, "film": {"formula": "MgB4", "space_group": "Pnma", "lattice_lengths_A": [5.467, 4.377, 7.393], "face": "(101)", "cells_in_the_ending": 1, "outer_planes_before_relaxing": "MgB, Mg at 0.5 Å, B₃ at 1.0 Å, B₄ at 1.5 Å", "on_the_relaxed_bare_face": "each element's outermost atom lies at a depth of 0.0 Å for Mg and 0.3 Å for B", "note": "The lattice lengths are the unstrained crystal's, and the bare levels the strained film's.", "hse06_gap_eV": 0.67, "r2scan_rvv10_gap_without_spin_orbit_coupling_eV": 0.44, "spin_orbit_coupling_included": false, "bare_ionisation_energy_eV": 2.94, "bare_electron_affinity_eV": 2.27}, "fit": "1 cell of MgB₄(101) on 4 of NaF(100), with [010] along [001], in 41.3 Å² and 164 atoms; the film is strained by +3.9% and −1.1% in the plane and +0.0% along its normal", "values": {"valence_offset_eV": 8.0, "conduction_offset_eV": -0.16, "work_of_separation_J_per_m2": 0.79, "shortest_distance_across_A": 1.77, "interface_dipole_eV": 2.61, "alignment": "straddling (type I), with the lower conduction edge in MgB₄ and the higher valence edge in MgB₄"}, "standard_errors": {}, "definitions": {"valence_offset_eV": "The film's valence edge less the substrate's.", "conduction_offset_eV": "The film's conduction edge less the substrate's.", "work_of_separation_J_per_m2": "The energy to part the interface into two relaxed slabs, with the film still strained.", "shortest_distance_across_A": "The shortest distance between an atom of the substrate and one of the film.", "interface_dipole_eV": "How far joining raises the film's levels against the substrate's, from where a common vacuum level puts them."}, "search": ["the learned potential PET-MAD, with D3's dispersion, relaxed 32 placings, and has a work of separation of 1.35 J/m² for this one", "NaF ends, before relaxing and in one cell of its face, in NaF, NaF at 2.3 Å", "MgB₄ ends, before relaxing and in one cell of its face, in MgB, Mg at 0.5 Å, B₃ at 1.0 Å, B₄ at 1.5 Å"], "other_endings": [], "bonding": "shortest distance across 1.77 Å (B–F, the film's atom first); contacts within 1.17 times their covalent radii and 0.7 Å of both atoms' shortest: Mg–F 4.8 per nm² at 2.00–2.04 Å, B–Na 4.8 per nm² at 2.73–2.83 Å", "structure": {"cell_A": [[3.214, 3.214, 0.0], [-6.429, 6.429, 0.0], [0.0, 0.0, 53.76]], "symbols": "Na F Na F Na F Na F Na F Na F Na F Na F Na F Na F Na F Na F Na F Na F Na F Na F Na F Na F Na F Na F Na F Na F Na F Na F Na F Na F Na F Na F Na F Na F Na F Na F B Mg Mg B B B B B B B B B B B B B B Mg Mg B B Mg Mg B B B B B B B B B B B B B B Mg Mg B B Mg Mg B B B B B B B B B B B B B B Mg Mg B B Mg Mg B B B B B B B B B B B B B B Mg Mg B B Mg Mg B B B B B B B B B B B B B B Mg Mg B", "substrate_atoms": 64, "positions_from_the_learned_potential_A": [[-1.61, 4.82, 7.42], [-3.21, 3.21, 7.38], [-3.21, 3.22, 9.69], [-1.6, 4.83, 9.7], [-1.61, 4.82, 11.98], [-3.21, 6.43, 11.98], [-3.21, 3.21, 14.26], [-1.61, 4.82, 14.26], [-1.61, 4.82, 16.53], [-0.0, 3.21, 16.53], [-0.0, 6.43, 18.79], [-1.62, 4.83, 18.88], [-1.63, 4.84, 21.1], [-0.01, 6.44, 21.21], [-0.03, 6.44, 23.57], [-1.61, 4.82, 23.29], [-1.61, 8.03, 7.42], [-3.21, 6.43, 7.38], [-3.21, 6.43, 9.69], [-4.81, 4.83, 9.7], [-1.61, 8.04, 11.98], [3.21, 3.21, 11.98], [-3.21, 6.43, 14.26], [-1.61, 8.04, 14.26], [-1.61, 8.04, 16.53], [-0.0, 6.43, 16.53], [-3.22, 6.43, 18.77], [-1.61, 8.04, 18.89], [-1.6, 8.01, 21.1], [-3.27, 6.47, 21.34], [-3.13, 6.3, 23.61], [-1.69, 8.07, 23.74], [-4.82, 8.03, 7.42], [-6.43, 6.43, 7.38], [-6.42, 6.43, 9.69], [-4.81, 8.04, 9.7], [1.61, 1.61, 11.98], [-0.0, 3.21, 11.98], [0.0, 0.0, 14.26], [1.61, 1.61, 14.26], [1.61, 1.61, 16.53], [-3.21, 6.43, 16.53], [3.21, 3.21, 18.76], [-4.82, 8.03, 18.84], [-4.83, 8.03, 21.01], [-3.21, 9.63, 21.2], [-3.22, 9.62, 23.36], [-4.84, 8.01, 23.85], [1.61, 4.82, 7.42], [0.0, 3.21, 7.38], [0.01, 3.22, 9.69], [-1.6, 1.61, 9.7], [-1.61, 1.61, 11.98], [-0.0, 6.43, 11.98], [0.0, 3.21, 14.26], [1.61, 4.82, 14.26], [1.61, 4.82, 16.53], [3.21, 3.21, 16.53], [-0.0, 3.22, 18.77], [-1.6, 1.61, 18.87], [-1.62, 1.64, 21.07], [0.05, 3.19, 21.19], [-0.06, 3.35, 23.38], [-1.51, 1.57, 23.44], [-0.37, 6.7, 46.37], [-3.64, 6.84, 46.38], [-1.54, 2.58, 46.35], [0.59, 2.63, 45.63], [-1.59, 5.93, 45.66], [-2.79, 4.73, 45.66], [-2.52, 8.94, 45.4], [-1.33, 7.71, 45.2], [2.23, 2.23, 45.12], [-5.44, 7.41, 45.11], [1.45, 3.78, 44.58], [-0.5, 1.75, 44.46], [-1.49, 4.64, 44.36], [-0.24, 3.46, 44.28], [-1.29, 6.42, 43.9], [-3.27, 4.43, 43.89], [3.11, 3.29, 43.91], [-3.83, 7.02, 43.31], [0.78, 5.54, 43.03], [-2.22, 5.37, 42.88], [-2.93, 9.3, 42.27], [0.49, 2.67, 42.17], [-1.31, 7.7, 41.78], [-1.79, 4.94, 41.25], [-3.85, 8.25, 41.24], [-5.1, 7.02, 41.24], [1.57, 4.8, 40.91], [2.78, 3.6, 40.78], [-0.11, 4.51, 40.66], [-1.36, 3.27, 40.67], [-0.89, 6.02, 40.08], [-2.86, 4.04, 40.07], [-3.78, 6.92, 39.97], [-2.57, 5.72, 39.83], [-3.58, 8.7, 39.51], [-5.54, 6.71, 39.51], [0.78, 5.59, 39.49], [0.31, 2.82, 38.97], [-1.51, 7.86, 38.58], [-4.49, 7.64, 38.48], [1.22, 5.15, 37.87], [-1.77, 4.94, 37.77], [2.84, 3.55, 37.38], [-4.06, 7.21, 36.86], [0.3, 4.09, 36.84], [-0.95, 2.86, 36.84], [-0.7, 7.08, 36.51], [0.51, 5.87, 36.38], [-2.39, 6.78, 36.27], [-3.63, 5.55, 36.27], [-3.16, 8.29, 35.68], [-5.13, 6.31, 35.68], [0.37, 2.77, 35.57], [-4.84, 8.0, 35.44], [0.58, 4.54, 35.12], [-1.39, 2.56, 35.12], [-1.49, 7.86, 35.09], [-1.96, 5.09, 34.57], [2.65, 3.7, 34.19], [-0.34, 3.48, 34.09], [-1.05, 7.43, 33.47], [-4.05, 7.22, 33.37], [0.57, 5.82, 32.99], [0.1, 3.05, 32.47], [-1.97, 6.37, 32.45], [-3.22, 5.14, 32.45], [-2.98, 9.35, 32.12], [-1.76, 8.15, 31.99], [1.77, 2.62, 31.87], [0.53, 1.39, 31.88], [0.99, 4.14, 31.29], [-0.98, 2.16, 31.28], [-1.9, 5.04, 31.18], [-0.69, 3.84, 31.04], [-1.69, 6.82, 30.72], [-3.66, 4.83, 30.72], [2.67, 3.71, 30.7], [-4.27, 7.41, 30.15], [0.38, 5.97, 29.8], [-2.64, 5.79, 29.7], [3.09, 3.28, 29.05], [0.03, 3.12, 28.86], [-1.7, 8.07, 28.67], [-2.26, 5.41, 28.05], [2.14, 2.25, 28.01], [0.91, 1.02, 28.01], [1.11, 5.25, 27.7], [2.35, 4.02, 27.59], [-0.58, 4.95, 27.43], [-1.8, 3.73, 27.44], [-1.34, 6.45, 26.88], [-3.3, 4.49, 26.88], [-4.24, 7.4, 26.68], [-3.02, 6.18, 26.54], [2.43, 2.73, 26.28], [0.45, 0.7, 26.29], [0.27, 6.08, 26.36], [-1.43, 1.63, 25.42], [-1.89, 8.25, 25.67], [1.23, 1.93, 25.39]], "relaxed_positions_A": [[-1.61, 4.82, 7.42], [-3.21, 3.21, 7.38], [-3.21, 3.22, 9.69], [-1.6, 4.83, 9.7], [-1.61, 4.82, 11.98], [-3.21, 6.43, 11.98], [-3.21, 3.21, 14.26], [-1.61, 4.82, 14.26], [-1.61, 4.82, 16.53], [0.0, 3.21, 16.53], [-0.0, 6.43, 18.81], [-1.61, 4.82, 18.8], [-1.62, 4.83, 21.04], [-0.01, 6.43, 21.08], [-0.02, 6.44, 23.62], [-1.63, 4.83, 23.16], [-1.61, 8.03, 7.42], [-3.21, 6.43, 7.38], [-3.21, 6.43, 9.69], [-4.81, 4.83, 9.7], [-1.61, 8.04, 11.98], [3.21, 3.21, 11.98], [-3.21, 6.43, 14.26], [-1.61, 8.04, 14.26], [-1.61, 8.04, 16.53], [0.0, 6.43, 16.53], [-3.22, 6.43, 18.85], [-1.61, 8.04, 18.85], [-1.59, 8.0, 21.19], [-3.25, 6.46, 21.2], [-3.1, 6.28, 23.69], [-1.69, 8.08, 23.67], [-4.82, 8.03, 7.42], [-6.43, 6.43, 7.38], [-6.42, 6.43, 9.69], [-4.81, 8.04, 9.7], [1.61, 1.61, 11.98], [0.0, 3.21, 11.98], [0.0, 0.0, 14.26], [1.61, 1.61, 14.26], [1.61, 1.61, 16.53], [-3.21, 6.43, 16.53], [3.22, 3.21, 18.84], [-4.82, 8.03, 18.84], [-4.82, 8.02, 21.13], [-3.2, 9.62, 21.17], [-3.22, 9.62, 23.4], [-4.77, 7.95, 23.76], [1.61, 4.82, 7.42], [0.0, 3.21, 7.38], [0.01, 3.22, 9.69], [-1.6, 1.61, 9.7], [-1.61, 1.61, 11.98], [0.0, 6.43, 11.98], [0.0, 3.21, 14.26], [1.61, 4.82, 14.26], [1.61, 4.82, 16.53], [3.21, 3.21, 16.53], [0.0, 3.21, 18.82], [-1.6, 1.6, 18.82], [-1.62, 1.63, 21.1], [0.04, 3.18, 21.12], [-0.1, 3.35, 23.42], [-1.5, 1.53, 23.35], [-0.38, 6.72, 46.36], [-3.66, 6.87, 46.37], [-1.55, 2.6, 46.34], [0.58, 2.66, 45.62], [-1.6, 5.95, 45.65], [-2.8, 4.75, 45.65], [-2.53, 8.96, 45.39], [-1.34, 7.73, 45.19], [2.21, 2.26, 45.1], [-5.45, 7.43, 45.1], [1.44, 3.8, 44.57], [-0.51, 1.77, 44.45], [-1.5, 4.67, 44.35], [-0.25, 3.49, 44.27], [-1.31, 6.44, 43.89], [-3.28, 4.46, 43.88], [3.1, 3.31, 43.9], [-3.85, 7.04, 43.3], [0.77, 5.56, 43.02], [-2.23, 5.39, 42.87], [-2.94, 9.32, 42.26], [0.47, 2.69, 42.16], [-1.32, 7.73, 41.77], [-1.8, 4.96, 41.24], [-3.87, 8.27, 41.23], [-5.11, 7.04, 41.23], [1.56, 4.83, 40.9], [2.77, 3.62, 40.77], [-0.12, 4.53, 40.65], [-1.37, 3.3, 40.66], [-0.9, 6.04, 40.07], [-2.87, 4.06, 40.06], [-3.8, 6.95, 39.96], [-2.58, 5.75, 39.82], [-3.59, 8.72, 39.5], [-5.55, 6.74, 39.5], [0.77, 5.62, 39.48], [0.3, 2.84, 38.96], [-1.52, 7.88, 38.57], [-4.51, 7.66, 38.47], [1.21, 5.18, 37.86], [-1.79, 4.97, 37.76], [2.83, 3.57, 37.37], [-4.07, 7.23, 36.85], [0.29, 4.12, 36.83], [-0.96, 2.89, 36.83], [-0.71, 7.1, 36.5], [0.5, 5.9, 36.37], [-2.4, 6.8, 36.25], [-3.64, 5.57, 36.26], [-3.17, 8.32, 35.67], [-5.15, 6.34, 35.67], [0.36, 2.79, 35.56], [-4.86, 8.02, 35.43], [0.57, 4.57, 35.11], [-1.4, 2.58, 35.11], [-1.5, 7.89, 35.08], [-1.98, 5.12, 34.56], [2.64, 3.72, 34.17], [-0.35, 3.51, 34.08], [-1.07, 7.45, 33.46], [-4.06, 7.24, 33.36], [0.56, 5.84, 32.98], [0.09, 3.08, 32.45], [-1.98, 6.39, 32.44], [-3.23, 5.16, 32.44], [-2.99, 9.37, 32.11], [-1.78, 8.17, 31.98], [1.76, 2.65, 31.86], [0.51, 1.41, 31.87], [0.98, 4.16, 31.28], [-0.99, 2.18, 31.27], [-1.91, 5.06, 31.17], [-0.7, 3.86, 31.03], [-1.71, 6.84, 30.71], [-3.67, 4.85, 30.71], [2.65, 3.73, 30.69], [-4.28, 7.43, 30.15], [0.37, 5.99, 29.79], [-2.66, 5.83, 29.68], [3.1, 3.28, 29.05], [0.0, 3.15, 28.84], [-1.68, 8.06, 28.66], [-2.27, 5.44, 28.04], [2.14, 2.27, 28.03], [0.9, 1.03, 28.03], [1.1, 5.27, 27.72], [2.34, 4.03, 27.59], [-0.58, 4.96, 27.44], [-1.8, 3.74, 27.44], [-1.34, 6.45, 26.88], [-3.29, 4.5, 26.88], [-4.25, 7.42, 26.7], [-3.02, 6.19, 26.52], [2.44, 2.73, 26.3], [0.45, 0.72, 26.3], [0.29, 6.08, 26.31], [-1.49, 1.57, 25.39], [-1.86, 8.23, 25.65], [1.23, 1.94, 25.42]], "largest_force_eV_per_A": 0.048}, "notes_on_the_results": {"warnings": ["The slab of NaF carries a field, by which its levels are put 0.13 eV lower at the interface than in its middle. The values are less sure for that.", "Alone, the slab of MgB₄ has states deep in its gap, as a face that isn't fully reconstructed does. Its bare levels, the dipole and the work may therefore be far from a real surface's, and so may the line-up where the crystals hardly bond.", "The joined cell has rearranged, moving an atom of Mg in MgB₄ by 2.2 Å, and another search could end elsewhere."]}, "run_times": ["structure search with the learned potential PET-MAD and D3 (164 atoms): 635 s on 16 vCPUs (AMD EPYC).", "r²SCAN+rVV10 potentials and edges of a bulk crystal in our DFT code, 2 runs (2 to 20 atoms): 4 s each on 16 vCPUs (AMD EPYC).", "HSE06 band edges of a bulk crystal in our DFT code, 2 runs (2 to 20 atoms): 6 s each on 16 vCPUs (AMD EPYC).", "r²SCAN+rVV10 relaxation of a slab in our DFT code (164 atoms): 774 s on 16 vCPUs (Intel Xeon).", "r²SCAN+rVV10 single point of a slab in our DFT code, 3 runs (64 to 164 atoms): 55 to 543 s each on 16 vCPUs (Intel Xeon).", "r²SCAN+rVV10 relaxation of a slab in our DFT code, 2 runs (64 to 100 atoms): 48 to 112 s each on 16 vCPUs (Intel Xeon)."]}